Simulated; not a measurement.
{"series": "Covers on the 1.07 nm (001) film of TiSi2 (C54)", "what_changes": "the element on its upper face, at 5.1 atoms per nm²", "about": "These values are gathered from the members' own records, and the series may have further members that aren't given here. A pair of members is compared in the methods that have both. The methods disagree on it if two put it in opposite orders, each by more than any stated margin, and it's otherwise too close to tell if one is within that margin. Signs are counted likewise. A percentage is null where the mean size is within the margin. Agreement between methods doesn't show that they're right.", "quantities": [{"quantity": "the change in the ballistic conductance along [1-10], in % of the bare film's", "methods_and_checks": ["Plane-wave DFT in VASP, for perfect, free-standing cuts through the crystal, relaxed in r²SCAN, and scaled to each other method's lattice. The cover has one atom in each repeat of the bare film, or 5.1 per nm². It's perfectly ordered, so it changes the bands but scatters nothing. Its atoms lie 4.8 Å apart, in rows that are 4.1 Å apart and run at 0° to [1-10] and 60° to [100]. Sizes are nominal. The ballistic conductance counts the open channels at 300 K, and isn't a resistivity. It hasn't been checked against measurements."], "members": [{"member": "Cl", "note": "Of the bare film. It has moments in r²SCAN, unlike the bulk in these runs. r²SCAN tends to overestimate a metal's moments, so they may be too large or spurious. Of the bare film. The methods differ by over half on the largest moment, which is part of their spread.", "r²SCAN": -9.0, "PBEsol": -9.0, "RPBE": -5.0}, {"member": "F", "note": "Of the bare film. It has moments in r²SCAN, unlike the bulk in these runs. r²SCAN tends to overestimate a metal's moments, so they may be too large or spurious. Of the bare film. The methods differ by over half on the largest moment, which is part of their spread.", "r²SCAN": -8.0, "PBEsol": -9.0, "RPBE": -4.0}, {"member": "H", "note": "Of the bare film. It has moments in r²SCAN, unlike the bulk in these runs. r²SCAN tends to overestimate a metal's moments, so they may be too large or spurious. Of the bare film. The methods differ by over half on the largest moment, which is part of their spread.", "r²SCAN": -8.0, "PBEsol": -8.0, "RPBE": -3.0}, {"member": "N", "note": "Of the bare film. It has moments in r²SCAN, unlike the bulk in these runs. r²SCAN tends to overestimate a metal's moments, so they may be too large or spurious. Of the bare film. The methods differ by over half on the largest moment, which is part of their spread.", "r²SCAN": -2.0, "PBEsol": -6.0, "RPBE": 1.0}, {"member": "O", "note": "Of the bare film. It has moments in r²SCAN, unlike the bulk in these runs. r²SCAN tends to overestimate a metal's moments, so they may be too large or spurious. Of the bare film. The methods differ by over half on the largest moment, which is part of their spread.", "r²SCAN": 11.0, "PBEsol": 11.0, "RPBE": 13.0}], "agreement": {"margin": 3.0, "all methods": {"on_each_member's_sign": {"agree": 3, "disagree": 0, "too_close_to_tell": 2}, "on_each_pair's_order": {"agree": 4, "disagree": 0, "too_close_to_tell": 6}}, "PBEsol against r²SCAN": {"on_each_member's_sign": {"agree": 4, "disagree": 0, "too_close_to_tell": 1}, "on_each_pair's_order": {"agree": 4, "disagree": 0, "too_close_to_tell": 6}, "mean_difference": -1.0, "mean_absolute_difference_as_percent_of_the_mean_size": 13.2, "mean_absolute_difference_in_changes_between_members_as_percent_of_their_mean_size": 19.6}, "RPBE against r²SCAN": {"on_each_member's_sign": {"agree": 3, "disagree": 0, "too_close_to_tell": 2}, "on_each_pair's_order": {"agree": 7, "disagree": 0, "too_close_to_tell": 3}, "mean_difference": 3.6, "mean_absolute_difference_as_percent_of_the_mean_size": 47.4, "mean_absolute_difference_in_changes_between_members_as_percent_of_their_mean_size": 15.2}}}, {"quantity": "the change in the ballistic conductance along [100], in % of the bare film's", "methods_and_checks": ["Plane-wave DFT in VASP, for perfect, free-standing cuts through the crystal, relaxed in r²SCAN, and scaled to each other method's lattice. The cover has one atom in each repeat of the bare film, or 5.1 per nm². It's perfectly ordered, so it changes the bands but scatters nothing. Its atoms lie 4.8 Å apart, in rows that are 4.1 Å apart and run at 0° to [1-10] and 60° to [100]. Sizes are nominal. The ballistic conductance counts the open channels at 300 K, and isn't a resistivity. It hasn't been checked against measurements."], "members": [{"member": "Cl", "note": "Of the bare film. It has moments in r²SCAN, unlike the bulk in these runs. r²SCAN tends to overestimate a metal's moments, so they may be too large or spurious. Of the bare film. The methods differ by over half on the largest moment, which is part of their spread.", "r²SCAN": -11.0, "PBEsol": -20.0, "RPBE": -16.0}, {"member": "F", "note": "Of the bare film. It has moments in r²SCAN, unlike the bulk in these runs. r²SCAN tends to overestimate a metal's moments, so they may be too large or spurious. Of the bare film. The methods differ by over half on the largest moment, which is part of their spread.", "r²SCAN": -10.0, "PBEsol": -19.0, "RPBE": -16.0}, {"member": "H", "note": "Of the bare film. It has moments in r²SCAN, unlike the bulk in these runs. r²SCAN tends to overestimate a metal's moments, so they may be too large or spurious. Of the bare film. The methods differ by over half on the largest moment, which is part of their spread.", "r²SCAN": -6.0, "PBEsol": -16.0, "RPBE": -10.0}, {"member": "N", "note": "Of the bare film. It has moments in r²SCAN, unlike the bulk in these runs. r²SCAN tends to overestimate a metal's moments, so they may be too large or spurious. Of the bare film. The methods differ by over half on the largest moment, which is part of their spread.", "r²SCAN": -4.0, "PBEsol": -14.0, "RPBE": -10.0}, {"member": "O", "note": "Of the bare film. It has moments in r²SCAN, unlike the bulk in these runs. r²SCAN tends to overestimate a metal's moments, so they may be too large or spurious. Of the bare film. The methods differ by over half on the largest moment, which is part of their spread.", "r²SCAN": 3.0, "PBEsol": -5.0, "RPBE": -3.0}], "agreement": {"margin": 3.0, "all methods": {"on_each_member's_sign": {"agree": 4, "disagree": 0, "too_close_to_tell": 1}, "on_each_pair's_order": {"agree": 7, "disagree": 0, "too_close_to_tell": 3}}, "PBEsol against r²SCAN": {"on_each_member's_sign": {"agree": 4, "disagree": 0, "too_close_to_tell": 1}, "on_each_pair's_order": {"agree": 7, "disagree": 0, "too_close_to_tell": 3}, "mean_difference": -9.2, "mean_absolute_difference_as_percent_of_the_mean_size": 135.3, "mean_absolute_difference_in_changes_between_members_as_percent_of_their_mean_size": 14.7}, "RPBE against r²SCAN": {"on_each_member's_sign": {"agree": 4, "disagree": 0, "too_close_to_tell": 1}, "on_each_pair's_order": {"agree": 8, "disagree": 0, "too_close_to_tell": 2}, "mean_difference": -5.4, "mean_absolute_difference_as_percent_of_the_mean_size": 79.4, "mean_absolute_difference_in_changes_between_members_as_percent_of_their_mean_size": 14.7}}}]}